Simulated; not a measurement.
{"formula": "Ti(IO3)2F2", "space_group": "P2_1", "property": "orbital make-up of the electronic states", "method": {"name": "r²SCAN+rVV10, with Löwdin's projections of the states", "program": "our DFT code", "known_error": "In our tests on 61 crystals, our DFT code and VASP agreed within 0.05 eV on a centre and 1 point on a share nine times in ten, but another choice of orbitals often changes a share by 10 to 60% of itself, and typically moves a centre by 0.1 eV, or by 0.3 for an early metal's d and 0.7 for a metal's p."}, "notes": ["Our DFT code projects the states on free atoms' orbitals, made orthogonal by Löwdin's method, and our own script averages over energy, so counts and shares are approximate.", "A shell's centre is the mean energy of the middle 80% of its filled states, over all its element's atoms, and its marks are the means around their 10% and 90% points. Its count includes its share of the bonds, so a formally empty shell has one too.", "What a shell has below the lowest energy that is counted, as in the 2s bands of N, O and F, is left out, so its count can be short.", "Energies are from the valence-band top, and states are counted down to −12 eV. A shell may have gaps between its marks, so its centre is a mean and needn't be a level. Weight in a distant band can pull a mark far out, and the centre too.", "The shares of the highest filled and the lowest empty state are means over any states that are degenerate with them. Those within 0.3 eV can differ, since a flatter band nearby can outweigh that state.", "The rest of the states lies in shells that aren't named, such as most elements' outer s, or in no orbital, as between the atoms. Most metals' empty p shells aren't projected on, so their neighbours' counts and shares take in part of that weight.", "These states are calculated without spin–orbit coupling, which would split I 5p.", "The remaining notes are on the crystal's structure and ground state.", "In a wide-gap oxide of Ti, V, Nb, Ta, Mo or W, the gap in r²SCAN+rVV10 is typically 0 to 15% below the measured edge of absorption, by our tests."], "values": {"filled_shells": {"Ti 3d": {"electrons_per_atom": 1.9, "centre_eV": -3.69, "lower_mark_eV": -6.2, "upper_mark_eV": -1.3}, "I 5p": {"electrons_per_atom": 2.2, "centre_eV": -5.01, "lower_mark_eV": -6.9, "upper_mark_eV": -1.7}, "O 2p": {"electrons_per_atom": 4.9, "centre_eV": -2.23, "lower_mark_eV": -5.8, "upper_mark_eV": -0.5}, "F 2p": {"electrons_per_atom": 5.6, "centre_eV": -3.19, "lower_mark_eV": -4.8, "upper_mark_eV": -1.6}}, "shares_within_0.3_eV_of_the_valence_band_top_percent": {"O 2p": 84, "I 5p": 5, "F 2p": 2, "Ti 3d": 1, "the rest": 8}, "shares_within_0.3_eV_of_the_conduction_band_bottom_percent": {"Ti 3d": 71, "I 5p": 12, "O 2p": 9, "F 2p": 4, "the rest": 5}, "shares_of_the_highest_filled_state_percent": {"O 2p": 82, "I 5p": 5, "F 2p": 2, "the rest": 10}, "shares_of_the_lowest_empty_state_percent": {"Ti 3d": 71, "I 5p": 13, "O 2p": 6, "F 2p": 2, "the rest": 7}}, "structure": {"cell": {"a": 5.356, "b": 9.464, "c": 6.253, "beta": 105.89}, "sites": [["Ti", "2a", 0.1827, 0, 0.2957], ["I", "2a", 0.2044, 0.3938, 0.3549], ["I", "2a", 0.429, 0.6238, 0.0498], ["O", "2a", 0.0305, 0.886, 0.4776], ["O", "2a", 0.1403, 0.6107, 0.8114], ["O", "2a", 0.1547, 0.5792, 0.2843], ["O", "2a", 0.3385, 0.1312, 0.1196], ["O", "2a", 0.4855, 0.4382, 0.1213], ["O", "2a", 0.4883, 0.405, 0.5998], ["F", "2a", 0.0893, 0.8728, 0.0631], ["F", "2a", 0.2804, 0.1352, 0.524]], "relaxed_in": "r²SCAN+rVV10", "starting_structure": "a guess, made by putting other elements into another crystal's structure, and relaxing or resizing it with learned potentials"}, "ground_state": {"method": "r²SCAN+rVV10", "program": "our DFT code", "energy_above_hull_meV_per_atom": 0, "magnetic_order": "none"}, "run_times": {"this_property": ["Our DFT code, r²SCAN+rVV10 single point with density of states (22 atoms, 60 k-points, 594-point k-mesh for the density of states): 2.1 min on 16 vCPUs (Intel Xeon)."]}}